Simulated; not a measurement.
{"property": "energy of a planar fault in a random alloy", "host": "W", "host_structure": "bcc", "alloy": "W(1−x)Ti(x) at x = 0.167", "fault": "midpoint of the slip by 1/2[1 -1 1] on (1 1 0)", "series": ["The midpoint of the slip by 1/2[1 -1 1] on (1 1 0) in bcc W(1−x)Ti(x)"], "definition": "The energy is the excess over the same cell before it slips, for each unit of area. The midpoint lies at or near the top of the slip's barrier. It's the mean over six planes, each slipped in turn, with no atoms changing places, and so with no segregation. The alloy is taken as random, in the host's structure, and needn't be stable so.", "method": "r²SCAN, with plane waves and PAW, in a leaning periodic cell of 72 atoms with no vacuum, and one fault in its 13 Å. The cell is a special quasirandom one of our own making, with as many guests in each plane, annealed so that their pairs, and the changes in those on slipping, are near a random alloy's. Its volume and atoms were relaxed. After each slip the atoms and the cell's height relaxed again, with each atomic plane's centre held sideways. The plane waves faded out smoothly about a cutoff of 360 eV, with Gaussian smearing of 0.2 eV, and energies are taken to zero width. It was relaxed on 3×3×2 k-points, and its energy is on 6×5×4. The DFT code's search for lower electronic states ran on each final structure, on the coarser mesh, and included magnetic ones. PBEsol and RPBE repeated every slip as single points on r²SCAN's structures, at 330 and 330 eV. The structures were scaled by 0.995 for PBEsol and 1.009 for RPBE, which brings the pure host to that functional's own volume. There is no spin–orbit coupling, and no vibration or temperature. r²SCAN took 3 such cells, from different seeds, and the energy is their mean. The other methods took the first alone, and add r²SCAN's change from that to the mean. The details below are the first's.", "known_errors": "The energy of slip hasn't been checked against measurements. Denser k-meshes moved three metallic alloys' energies by about 2 mJ/m² or less, which is up to a third of a small one. Six pure metals in this short cell were within 3 mJ/m² of their own records, which is 16% for Ag. Dilute cells from different seeds can be alike, and then understate the error. ", "fault_energy_mJ_per_m2": {"r2SCAN": 1708, "PBEsol": 1686, "RPBE": 1535}, "agreement": "The methods agree on the sign. They span 173, or 11% of their mean size.", "by_cell_r2SCAN_mJ_per_m2": [1703, 1712, 1709], "by_slip_mJ_per_m2": {"r2SCAN": [1714, 1700, 1693, 1713, 1709, 1691], "PBEsol": [1692, 1678, 1668, 1691, 1684, 1671], "RPBE": [1540, 1527, 1519, 1538, 1535, 1520]}, "standard_deviation_of_single_slips_r2SCAN_mJ_per_m2": 10.0, "at_the_fault_r2SCAN": {"on_the_coarser_mesh_mJ_per_m2": 1709, "expansion_along_the_normal_ang": 0.18, "bonds_across_a_plane": {"Ti–Ti": {"count": 0.7, "mean_ang": 2.747}, "Ti–W": {"count": 6.7, "mean_ang": 2.763}, "W–W": {"count": 16.7, "mean_ang": 2.774}}}, "before_the_slip_r2SCAN": {"a_ang": 3.165, "a_over_the_host's": 0.9986, "bonds_in_the_cell": {"Ti–Ti": {"count": 8.0, "mean_ang": 2.769}, "Ti–W": {"count": 80.0, "mean_ang": 2.749}, "W–W": {"count": 200.0, "mean_ang": 2.736}}, "mean_bader_charges_e": {"Ti": 1.2, "W": -0.24}, "cell_ang": [[7.308, -5.168, 0.0], [1.827, 10.336, 0.0], [0.0, 0.0, 13.426]], "atoms_ang": ["Ti 0.933 1.302 1.107", "W 7.316 -1.270 1.106", "W 3.673 1.296 1.108", "W 2.741 3.861 1.126", "W 6.375 1.285 1.134", "W 5.485 3.872 1.121", "Ti 1.817 6.466 1.114", "W 8.217 3.914 1.113", "W 4.586 6.457 1.113", "W 1.811 -1.319 1.113", "W 5.480 -3.875 1.131", "W 4.554 -1.288 1.120", "Ti -0.023 0.014 3.373", "W 6.396 -2.570 3.333", "Ti 2.751 0.011 3.339", "W 1.825 2.600 3.366", "W 5.496 -0.005 3.353", "W 4.559 2.573 3.359", "W 0.909 5.164 3.364", "W 7.319 2.583 3.338", "W 3.654 5.177 3.346", "W 2.743 7.752 3.373", "W 6.371 5.158 3.364", "W 3.663 -2.592 3.369", "W 0.941 1.277 5.594", "W 7.295 -1.317 5.599", "W 3.656 1.295 5.606", "W 2.743 3.892 5.585", "W 6.406 1.295 5.603", "W 5.474 3.888 5.594", "W 1.833 6.443 5.585", "Ti 8.218 3.844 5.610", "W 4.564 6.464 5.603", "W 1.826 -1.294 5.601", "Ti 5.486 -3.871 5.585", "W 4.548 -1.275 5.577", "W -0.007 0.027 7.848", "W 6.392 -2.563 7.827", "W 2.754 -0.015 7.837", "Ti 1.829 2.574 7.825", "W 5.472 -0.002 7.839", "W 4.568 2.580 7.823", "Ti 0.914 5.180 7.817", "W 7.306 2.584 7.848", "W 3.658 5.167 7.848", "W 2.730 7.753 7.813", "W 6.396 5.146 7.819", "W 3.670 -2.590 7.832", "W 0.923 1.286 10.075", "W 7.312 -1.304 10.069", "W 3.645 1.291 10.062", "W 2.745 3.874 10.066", "W 6.381 1.283 10.047", "W 5.489 3.871 10.077", "Ti 1.818 6.471 10.093", "W 8.217 3.888 10.076", "W 4.573 6.454 10.071", "W 1.825 -1.305 10.065", "Ti 5.478 -3.869 10.059", "W 4.563 -1.285 10.082", "W -0.002 -0.003 12.285", "W 6.393 -2.600 12.326", "W 2.739 0.005 12.320", "W 1.835 2.593 12.297", "W 5.488 0.008 12.297", "W 4.564 2.586 12.312", "W 0.912 5.139 12.309", "Ti 7.329 2.559 12.316", "W 3.633 5.181 12.308", "W 2.769 7.764 12.316", "Ti 6.382 5.169 12.319", "W 3.655 -2.573 12.297"]}, "run_times": ["r²SCAN relaxation of the perfect crystal, in the DFT code (1 atoms): 11 s on 8 vCPUs (AMD EPYC).", "r²SCAN relaxation and single point of the perfect alloy, in the DFT code, 3 runs (72 atoms): 581 to 595 s each on 16 vCPUs (AMD EPYC).", "r²SCAN relaxation and single point of the alloy, slipped on one plane, in the DFT code, 18 runs (72 atoms): 447 to 598 s each on 16 vCPUs (AMD EPYC).", "PBEsol search for the perfect crystal's volume, in the DFT code (1 atoms): 5 s on 8 vCPUs (AMD EPYC).", "PBEsol single points on r²SCAN's structures, in the DFT code, 7 runs (72 atoms): 168 to 194 s each on 16 vCPUs (AMD EPYC).", "RPBE search for the perfect crystal's volume, in the DFT code (1 atoms): 5 s on 8 vCPUs (AMD EPYC).", "RPBE single points on r²SCAN's structures, in the DFT code, 7 runs (72 atoms): 185 to 208 s each on 16 vCPUs (AMD EPYC)."]}